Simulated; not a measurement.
{"formula": "Y3Mo2N6", "space_group": "I4/mmm", "property": "plasma frequency and Fermi velocity", "method": {"name": "r²SCAN", "program": "The DFT code and BoltzTraP2 26.3.1", "known_error": "In our tests on 28 metals, its plasma frequencies missed the measured ones by 13% in the median and were mostly too high, most of all in the magnets Fe and FeSn, at 1.7 and 2.6 times the measured."}, "notes": ["BoltzTraP2 interpolated the bands from 157 irreducible k-points. The sums over the Fermi surface are at 300 K, without spin–orbit coupling. The plasma frequency is Drude's, unscreened. All electrons are taken to have one mean free path λ, which isn't calculated. Correlations that make electrons heavier are left out."], "values": {"plasma_frequency_eV": 3.88, "rms_fermi_velocity_1e5_m_per_s": 4.76, "resistivity_times_mean_free_path_1e-16_ohm_m2": 17.2, "lowest_plasma_frequency_eV": 1.48, "highest_plasma_frequency_eV": 4.64, "resistivity_times_mean_free_path_along_best_axis_1e-16_ohm_m2": 12.2, "resistivity_times_mean_free_path_along_worst_axis_1e-16_ohm_m2": 94.9}, "structure": {"cell": {"a": 3.923, "c": 18.696}, "sites": [["Y", "2a", 0, 0, 0], ["Y", "4e", 0, 0, 0.1803], ["Mo", "4e", 0, 0, 0.4031], ["N", "4e", 0, 0, 0.2994], ["N", "8g", 0, 0.5, 0.0846]], "relaxed_in": "r²SCAN", "starting_structure": "a guess, made by putting other elements into a structure that a learned potential had relaxed, and scaling its cell"}, "ground_state": {"method": "r²SCAN", "program": "dft", "energy_above_hull_meV_per_atom": 127, "magnetic_order": "none"}, "notes_on_the_results": {"notes": ["The plasma frequency is 4.64 eV in the ab plane and 1.48 along c, with a root mean square of 3.88.", "The resistivity times λ is 12.2 × 10⁻¹⁶ Ω m² in the ab plane and 94.9 along c, with a harmonic mean of 17.2."]}, "run_times": {"this_property": ["r²SCAN single point with band energies (11 atoms, 400 k-points, bands at 65 k-points): 13 s on 4 vCPUs (AMD EPYC).", "r²SCAN single point with band energies, 2 runs (11 atoms, 400 k-points): 8 s (bands at 157 k-points) and 11 s (bands at 320 k-points) on 16 vCPUs (AMD EPYC).", "BoltzTraP2, band interpolation and Boltzmann transport, 2 runs (11 atoms, 6 bands): 4 s (157 irreducible k-points) and 5 s (65 irreducible k-points) on 4 vCPUs.", "Together these used 6.5 vCPU-minutes."]}}